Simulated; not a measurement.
{"series": "Adsorption of compounds of Mo on a free sheet of graphene", "what_changes": "the ligands", "about": "These values are gathered from the members' own records, and the series may have further members that aren't given here. A pair of members is compared in the methods that have both. The methods disagree on it if two put it in opposite orders, each by more than any stated margin, and it's otherwise too close to tell if one is within that margin. Signs are counted likewise. A percentage is null where the mean size is within the margin. Agreement between methods doesn't show that they're right.", "quantities": [{"quantity": "adsorption energy, in eV", "methods_and_checks": ["Plane-wave PAW DFT, with one adsorbate in a periodic slab's cell. A learned potential proposed the poses, r²SCAN+rVV10 relaxed the best, and the other functionals took its lowest structure, which they relaxed again on metals and left as it was elsewhere, so another form may be lower in them. Each value is for the lowest structure found in which the adsorbate stays whole, counted from the clean slab and the free adsorbate, and is negative for binding. A member that reacted in every start, or in effect in its lowest structure, is missing. Reactions weren't searched for and no barrier was calculated, so a member with no remark on a lower product may be only metastable too. Members can also differ in their cell, as each one's coverage shows, and unlike surfaces in their slab's thickness and in how fully they're ended."], "members": [{"member": "MoO2Cl2", "note": "0.8 per nm²; no bond to the surface; its class is unchecked against measurements", "r²SCAN+rVV10": -0.39, "rev-vdW-DF2": -0.36, "RPBE-D3": -0.4}, {"member": "MoCl5", "note": "0.8 per nm²; no bond to the surface; its class is unchecked against measurements", "r²SCAN+rVV10": -0.72, "rev-vdW-DF2": -0.65, "RPBE-D3": -0.71}, {"member": "MoF6", "note": "0.8 per nm²; no bond to the surface; its class is unchecked against measurements", "r²SCAN+rVV10": -0.61, "rev-vdW-DF2": -0.55, "RPBE-D3": -0.58}, {"member": "Mo(CO)6", "note": "0.8 per nm²; no bond to the surface; its class is unchecked against measurements", "r²SCAN+rVV10": -0.41, "rev-vdW-DF2": -0.36, "RPBE-D3": -0.38}], "agreement": {"margin": 0.05, "all methods": {"on_each_member's_sign": {"agree": 4, "disagree": 0}, "on_each_pair's_order": {"agree": 5, "disagree": 0, "too_close_to_tell": 1}}, "rev-vdW-DF2 against r²SCAN+rVV10": {"on_each_member's_sign": {"agree": 4, "disagree": 0}, "on_each_pair's_order": {"agree": 5, "disagree": 0, "too_close_to_tell": 1}, "mean_difference": 0.0525, "mean_absolute_difference_as_percent_of_the_mean_size": 9.9, "mean_absolute_difference_in_changes_between_members_as_percent_of_their_mean_size": 10.9}, "RPBE-D3 against r²SCAN+rVV10": {"on_each_member's_sign": {"agree": 4, "disagree": 0}, "on_each_pair's_order": {"agree": 5, "disagree": 0, "too_close_to_tell": 1}, "mean_difference": 0.015, "mean_absolute_difference_as_percent_of_the_mean_size": 3.8, "mean_absolute_difference_in_changes_between_members_as_percent_of_their_mean_size": 11.8}}}]}